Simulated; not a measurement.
{"subject": "Diffusion of Sb in place of Si, with one Si vacancy, along the Σ3 (111)[1-10] symmetric tilt boundary of NiSi2 (fluorite)", "series": ["Vacancies, alone or with a guest, diffusing along the Σ3 (111)[1-10] symmetric tilt boundary of NiSi2 (fluorite), in which the moving element changes", "Diffusion of Sb in place of Si, with one Si vacancy, along grain boundaries of NiSi2 (fluorite), in which the boundary changes"], "method": "Plane-wave PAW r²SCAN, at a cutoff of 480 eV, with no spin–orbit coupling, zero-point energy, tunnelling or entropy. The periodic cell has 210 sites and one defect, 10.1 Å from its images. Its size is fixed, as are the atoms at its second boundary, 16.4 Å away. The perfect crystal's cell has 96 sites, and meshes that are about as dense. A learned potential proposed the defect's forms and the hops between them, some of several atoms at once, within about 4.5 Å of the boundary. An optimiser of ours then relaxed on r²SCAN's forces the forms that might be lowest, and the forms and saddles of the lowest routes, aiming at 0.03 eV/Å, on 4 k-points and with a Gaussian smearing of 0.25 eV. Those runs had no spin. It passed by those of the host's hops that the potential, corrected by the case's DFT results, put about 0.3 eV or more under their route's top. Hops in which atoms pass from site to site in a ring round the cell, or that take an antisite about half its width from the rest of the defect, were left out. Each relaxed hop was traced from end to end, in steps that move no atom by more than about 1 Å, so a short one may have no points but its ends and its top. No frequencies were calculated. Each energy is a single point on 21 k-points, with a search for lower electronic states, extrapolated from a smearing of 0.15 eV. There the program solves a few k-points and interpolates to the rest, and the search's trials take a coarser mesh. The other methods are such single points on r²SCAN's deciding structures, on 21 k-points, scaled to their own volume of NiSi2: PBEsol (360 eV, lengths × 1.0007) and RPBE (360 eV, lengths × 1.0174). Lengths, charges and moments are r²SCAN's. A route is a chain of hops that carries Sb on without end, at least partly along the named direction, and its migration barrier is its highest point over that defect's lowest form. A guest and its vacancy or extra atom travel together, within about half the cell's width, so routes on which they part are left out. Of the host's atoms only Si was sent from site to site, so forms and routes with antisites weren't sought, though any that turned up count. They could raise or lower the barrier. Each migration barrier counts from the lowest state in its own cell, so where the boundary binds the mover it can have a higher one than the crystal and still carry more.", "known_errors": "In random cases without a gap, a second search, twice as hard and on another potential, changed the easiest direction's value by 0.03 eV on average (2% of the mean value), and by over 0.1 eV in 4 of 32, and the other direction's by 0.02 eV on average (1% of the mean value), and by over 0.1 eV in 3 of 32. In tests, mostly of metals' grain boundaries, a new search in a cell of about twice the area changed the easiest direction's value by 0.15 eV on average (8% of the mean value), and by over 0.1 eV in 7 of 12, and the other direction's by 0.13 eV on average (6% of the mean value), and by over 0.1 eV in 3 of 11. One ordered boundary or interface at 0 K isn't a real one, which is more disordered and has many routes. ", "lab_check": "Too few measurements could be compared to pass or fail our migration barriers in conducting compounds. The mean error of r²SCAN was 1.56 eV for 3 loosely measured activation energies of guests in films of TiN (205% of their size, with all of ours too high). Such measurements disagree widely, and a film may have open gaps between its grains.", "clean_boundary": {"method": "r²SCAN", "crystal": "fluorite", "sigma": 3, "disorientation_deg": 60.0, "energy_J_m2": 0.639, "excess_volume_A": 0.82, "work_of_separation_J_m2": 1.59, "roomiest_hole_radius_A": 2.51, "roomiest_hole_radius_in_the_bulk_A": 2.33, "repeat_in_coincidence_cells": 1, "found_by": "A search of 7,980 trials on interatomic potentials, ranked by the learned PET-MAD, varied the grains' slide, the boundary's number of atoms and its repeat, at the crystal's composition. r²SCAN relaxed the lowest candidates, and this is the lowest of those that ended soundly, or the simplest that ties with it."}, "in_the_perfect_crystal": [{"defect": "Sb in place of Si, with one Si vacancy", "searched": {"PET-MAD": {"starts": 101, "forms": 7, "paths": 9}, "r²SCAN": {"forms": 2, "paths": 2}}, "forms": [{"form": "A", "Sb": {"neighbours_A": {"Ni": [2.42, 2.42, 2.53, 2.53], "Si": [2.8, 2.8, 2.8, 2.8, 3.0]}, "next_atom_beyond_those_A": 3.59, "Voronoi_volume_A3": 17.7, "from_the_nearest_Si_site_A": 0.26, "Bader_charge_e": 0.34}, "emptiest_Si_site_before_it_was_emptied": {"neighbours_A": {"Ni": [2.33, 2.33, 2.33, 2.33], "Si": [2.69, 2.69, 2.69, 2.69, 2.69, 2.69]}, "next_atom_beyond_those_A": 3.81, "Voronoi_volume_A3": 14.0}, "nearest_atom_to_that_site_now_A": 2.41, "Sb_to_that_A": 2.43, "over_the_lowest_form_eV": {"r²SCAN": 0.0}}, {"form": "B", "Sb": {"neighbours_A": {"Ni": [2.42, 2.46, 2.46, 2.47], "Si": [2.79, 2.79, 2.79, 2.8, 2.8, 2.8]}, "next_atom_beyond_those_A": 3.82, "Voronoi_volume_A3": 15.9, "from_the_nearest_Si_site_A": 0.02, "Bader_charge_e": 0.3}, "emptiest_Si_site_before_it_was_emptied": {"neighbours_A": {"Ni": [2.33, 2.33, 2.33, 2.33], "Si": [2.69, 2.69, 2.69, 2.69, 2.69, 2.69]}, "next_atom_beyond_those_A": 3.81, "Voronoi_volume_A3": 14.0}, "nearest_atom_to_that_site_now_A": 2.41, "Sb_to_that_A": 3.79, "over_the_lowest_form_eV": {"r²SCAN": 0.73}}], "main_hops": [{"hop": 1, "between_forms": ["A", "A"], "atoms_that_move_A": [["Sb", 2.17]], "Sb_at_the_top": {"neighbours_A": {"Ni": [2.33, 2.33]}, "next_atom_beyond_those_A": 2.9, "Voronoi_volume_A3": 18.9, "Bader_charge_e": 0.47}, "top_over_its_two_ends_eV": {"r²SCAN": [1.2, 1.2]}, "top_over_the_lowest_form_eV": {"r²SCAN": 1.2}}, {"hop": 2, "between_forms": ["A", "B"], "atoms_that_move_A": [["Si", 2.52]], "Si_at_the_top": {"neighbours_A": {"Ni": [2.15, 2.17]}, "next_atom_beyond_those_A": 2.7, "Voronoi_volume_A3": 17.3, "Bader_charge_e": 0.57}, "top_over_its_two_ends_eV": {"r²SCAN": [1.58, 0.85]}, "top_over_the_lowest_form_eV": {"r²SCAN": 1.58}}], "lowest_route_in_any_direction": {"hops_in_a_repeat": 6, "repeat_A": 3.8, "highest_hop": 2, "migration_barrier_eV": {"r²SCAN": 1.58, "PBEsol": 1.43, "RPBE": 1.36}}}], "at_the_boundary": [{"defect": "Sb in place of Si, with one Si vacancy", "searched": {"PET-MAD": {"starts": 334, "forms": 44, "paths": 107}, "r²SCAN": {"forms": 6, "paths": 5}}, "forms": [{"form": "A", "Sb": {"height_A": 0.01, "neighbours_A": {"Ni": [2.89, 2.89, 2.9, 2.9, 2.91, 2.91]}, "next_atom_beyond_those_A": 3.43, "Voronoi_volume_A3": 23.7, "from_the_nearest_Si_site_A": 1.19, "Bader_charge_e": 0.05}, "emptiest_Si_site_before_it_was_emptied": {"height_A": 1.2, "neighbours_A": {"Ni": [2.37, 2.37, 2.37], "Si": [2.4, 2.64, 2.64, 2.64]}, "next_atom_beyond_those_A": 3.81, "Voronoi_volume_A3": 17.7}, "nearest_atom_to_that_site_now_A": 1.21, "Sb_to_that_A": 1.21, "over_the_lowest_form_eV": {"r²SCAN": 0.0}}, {"form": "B", "Sb": {"height_A": 0.98, "neighbours_A": {"Ni": [2.51, 2.51, 2.52], "Si": [2.51, 2.84, 2.85, 2.86]}, "next_atom_beyond_those_A": 3.78, "Voronoi_volume_A3": 21.3, "from_the_nearest_Si_site_A": 0.22, "Bader_charge_e": 0.14}, "emptiest_Si_site_before_it_was_emptied": {"height_A": 1.2, "neighbours_A": {"Ni": [2.37, 2.37, 2.37], "Si": [2.4, 2.64, 2.64, 2.64]}, "next_atom_beyond_those_A": 3.81, "Voronoi_volume_A3": 17.7}, "nearest_atom_to_that_site_now_A": 2.33, "Sb_to_that_A": 3.78, "over_the_lowest_form_eV": {"r²SCAN": 0.92}}, {"form": "C", "Sb": {"height_A": 0.29, "neighbours_A": {"Ni": [2.36, 2.65], "Si": [2.56, 2.57, 2.83]}, "next_atom_beyond_those_A": 3.33, "Voronoi_volume_A3": 21.4, "from_the_nearest_Si_site_A": 2.1, "Bader_charge_e": 0.11}, "emptiest_Si_site_before_it_was_emptied": {"height_A": 1.2, "neighbours_A": {"Ni": [2.37, 2.37, 2.37], "Si": [2.4, 2.64, 2.64, 2.64]}, "next_atom_beyond_those_A": 3.81, "Voronoi_volume_A3": 17.7}, "nearest_atom_to_that_site_now_A": 2.13, "Sb_to_that_A": 2.13, "over_the_lowest_form_eV": {"r²SCAN": 2.1}}], "main_hops": [{"hop": 1, "between_forms": ["one that isn't listed", "C"], "atoms_that_move_A": [["Sb", 1.98]], "Sb_at_the_top": {"height_A": 0.48, "neighbours_A": {"Ni": [2.39, 2.75, 2.93], "Si": [2.48, 2.74, 2.92]}, "next_atom_beyond_those_A": 3.27, "Voronoi_volume_A3": 21.0, "Bader_charge_e": 0.13}, "top_over_the_lowest_form_eV": {"r²SCAN": 2.18}}, {"hop": 2, "between_forms": ["C", "B"], "atoms_that_move_A": [["Sb", 2.01]], "Sb_at_the_top": {"height_A": 0.48, "neighbours_A": {"Ni": [2.39, 2.75, 2.92], "Si": [2.48, 2.74, 2.93]}, "next_atom_beyond_those_A": 3.29, "Voronoi_volume_A3": 21.0, "Bader_charge_e": 0.12}, "top_over_its_two_ends_eV": {"r²SCAN": [0.11, 1.29]}, "top_over_the_lowest_form_eV": {"r²SCAN": 2.21}}], "lowest_route_along_[1-10]": {"hops_in_a_repeat": 7, "repeat_A": {"[1-10]": 1.9, "[11-2]": 3.3}, "highest_hop": 2, "migration_barrier_eV": {"r²SCAN": 2.21, "PBEsol": 2.11, "RPBE": 1.82}}, "lowest_route_along_[11-2]": {"hops_in_a_repeat": 7, "repeat_A": {"[1-10]": 1.9, "[11-2]": 3.3}, "highest_hop": 2, "migration_barrier_eV": {"r²SCAN": 2.21, "PBEsol": 2.11, "RPBE": 1.82}}}], "result": {"in the perfect crystal": {"migration_barrier_eV": {"r²SCAN": 1.58, "PBEsol": 1.43, "RPBE": 1.36}}, "along [1-10]": {"migration_barrier_eV": {"r²SCAN": 2.21, "PBEsol": 2.11, "RPBE": 1.82}}, "along [11-2]": {"migration_barrier_eV": {"r²SCAN": 2.21, "PBEsol": 2.11, "RPBE": 1.82}}, "segregation_energy_eV_negative_if_bound": {"r²SCAN": -0.1, "PBEsol": -0.41, "RPBE": -0.41}, "easiest_top_over_the_lowest_state_in_the_perfect_crystal_eV": {"r²SCAN": 2.1, "PBEsol": 1.71, "RPBE": 1.41}, "easiest_direction_less_the_perfect_crystal_eV": {"r²SCAN": 0.62, "PBEsol": 0.68, "RPBE": 0.46}, "agreement": "The methods agree on the sign. In r²SCAN, PBEsol and RPBE the migration barrier is higher along the boundary. They span 0.22 eV, or 32% of the largest.", "with_the_segregation_energy_counted": {"about": "That difference plus the segregation energy is the change in the activation energy of the flux that this defect carries, while it's dilute and in equilibrium with the perfect crystal. A strongly bound one soon fills its sites, and then gains less. Another defect may carry more.", "easiest_direction_less_the_perfect_crystal_eV": {"r²SCAN": 0.52, "PBEsol": 0.28, "RPBE": 0.04}, "agreement": "In r²SCAN and PBEsol that flux has a higher activation energy along the boundary. In RPBE the difference is within 0.05 eV of zero. They span 0.48 eV, or 92% of the largest."}, "log10_rates": {"about": "The common logarithm of (kT/h) exp(−E/kT), per second, with that migration barrier as E. The prefactor is assumed, and entropies and correlation are left out, so it may be off by a few powers of ten. It's for a defect that is already there.", "at_100_C": {"easiest direction": {"r²SCAN": -17.0, "PBEsol": -15.6, "RPBE": -11.7, "spread": 5.3}, "perfect crystal": {"r²SCAN": -8.4, "PBEsol": -6.4, "RPBE": -5.5, "spread": 2.9}}, "at_400_C": {"easiest direction": {"r²SCAN": -3.4, "PBEsol": -2.7, "RPBE": -0.5, "spread": 2.9}, "perfect crystal": {"r²SCAN": 1.3, "PBEsol": 2.4, "RPBE": 3.0, "spread": 1.7}}}}, "structures": {"of": "Sb in place of Si, with one Si vacancy, at the boundary, relaxed in r²SCAN", "cell_A": [[9.5214, -3.2983, 0.0], [7.6171, 6.5966, 0.0], [0.0, 0.0, 32.7343]], "boundary_at_z_A": 16.37, "symbols": "Si Si Si Si Si Si Si Si Si Si Si Si Si Si Ni Ni Ni Ni Ni Ni Ni Ni Ni Ni Ni Ni Ni Ni Ni Ni Ni Ni Ni Ni Ni Ni Ni Ni Ni Ni Ni Ni Ni Ni Ni Ni Ni Ni Ni Ni Ni Ni Ni Ni Ni Ni Ni Ni Ni Ni Ni Ni Ni Ni Ni Ni Ni Ni Ni Ni Ni Ni Ni Ni Ni Ni Ni Ni Ni Ni Ni Ni Ni Ni Si Si Si Si Si Si Si Si Si Si Si Si Si Si Si Si Si Si Si Si Si Si Si Si Si Si Si Si Si Si Si Si Si Si Si Si Si Si Si Si Si Si Si Si Si Si Si Si Si Si Si Si Si Si Si Si Si Si Si Si Si Si Si Si Si Si Si Si Si Si Si Si Si Si Si Si Si Si Si Si Si Si Si Si Si Si Si Si Si Si Si Si Si Si Si Si Si Si Si Si Si Si Si Si Si Si Si Si Si Si Si Si Si Si Si Si Si Si Si Si Si Si Si Si Sb", "lowest_form_A": [[1.9, 0.0, 1.2], [1.9, 0.0, 31.53], [5.71, 0.0, 1.2], [5.71, 0.0, 31.53], [7.62, 3.3, 1.2], [7.62, 3.3, 31.53], [9.52, 0.0, 1.2], [9.52, 0.0, 31.53], [11.43, 3.3, 1.2], [11.43, 3.3, 31.53], [13.33, -0.0, 1.2], [13.33, -0.0, 31.53], [15.23, 3.3, 1.2], [15.23, 3.3, 31.53], [1.9, 2.2, 2.09], [3.81, 1.1, 5.14], [1.9, -0.0, 8.2], [1.9, 2.19, 11.28], [3.76, 1.07, 14.42], [3.77, 1.07, 18.31], [1.9, 2.19, 21.45], [1.9, -0.0, 24.53], [3.81, 1.1, 27.6], [1.9, 2.2, 30.64], [5.71, 2.2, 2.09], [7.62, 1.1, 5.14], [5.72, -0.01, 8.23], [5.68, 2.18, 11.34], [7.62, 1.1, 14.31], [7.62, 1.09, 18.43], [5.68, 2.18, 21.4], [5.72, -0.01, 24.5], [7.62, 1.1, 27.6], [5.71, 2.2, 30.64], [7.62, 5.5, 2.09], [9.52, 4.39, 5.14], [7.61, 3.29, 8.23], [7.62, 5.49, 11.28], [9.52, 4.44, 14.42], [9.52, 4.44, 18.32], [7.63, 5.49, 21.45], [7.61, 3.29, 24.5], [9.52, 4.39, 27.6], [7.62, 5.5, 30.64], [9.52, 2.2, 2.09], [11.42, 1.1, 5.14], [9.52, 0.01, 8.23], [9.52, 2.23, 11.34], [11.42, 1.11, 14.3], [11.42, 1.11, 18.44], [9.52, 2.23, 21.4], [9.52, 0.01, 24.5], [11.42, 1.1, 27.6], [9.52, 2.2, 30.64], [11.42, 5.5, 2.09], [13.33, 4.4, 5.14], [11.42, 3.3, 8.21], [11.42, 5.5, 11.28], [13.35, 4.39, 14.3], [13.35, 4.39, 18.44], [11.43, 5.5, 21.45], [11.42, 3.3, 24.52], [13.33, 4.4, 27.6], [11.42, 5.5, 30.64], [13.33, 2.2, 2.09], [15.24, 1.1, 5.14], [13.33, -0.0, 8.21], [13.33, 2.2, 11.28], [15.22, 1.08, 14.3], [15.22, 1.08, 18.44], [13.33, 2.2, 21.45], [13.33, -0.0, 24.52], [15.23, 1.1, 27.6], [13.33, 2.2, 30.64], [15.23, 5.5, 2.09], [17.14, 4.4, 5.14], [15.24, 3.3, 8.21], [15.26, 5.48, 11.34], [17.18, 4.37, 14.42], [17.18, 4.37, 18.32], [15.27, 5.48, 21.4], [15.24, 3.3, 24.52], [17.14, 4.4, 27.6], [15.23, 5.5, 30.64], [3.81, 1.1, 2.67], [1.91, 2.2, 4.33], [1.9, -0.0, 5.85], [3.81, 1.09, 7.44], [1.9, 2.19, 8.98], [1.9, -0.0, 10.55], [3.77, 1.08, 12.16], [1.9, 2.2, 13.72], [1.9, 2.2, 19.01], [3.77, 1.08, 20.58], [1.91, -0.0, 22.18], [1.9, 2.19, 23.75], [3.82, 1.09, 25.29], [1.9, -0.0, 26.88], [1.91, 2.2, 28.41], [3.81, 1.1, 30.06], [7.62, 1.1, 2.67], [5.71, 2.2, 4.33], [5.72, -0.0, 5.87], [7.62, 1.1, 7.45], [5.7, 2.19, 9.01], [5.72, -0.01, 10.58], [7.62, 1.1, 12.09], [5.68, 2.16, 13.79], [5.73, -0.02, 15.18], [5.74, -0.02, 17.56], [5.68, 2.16, 18.95], [7.62, 1.1, 20.65], [5.73, -0.01, 22.15], [5.71, 2.19, 23.73], [7.62, 1.1, 25.29], [5.72, -0.0, 26.87], [5.71, 2.2, 28.41], [7.62, 1.1, 30.06], [9.52, 4.4, 2.67], [7.62, 5.5, 4.33], [7.61, 3.3, 5.87], [9.51, 4.39, 7.44], [7.62, 5.5, 8.98], [7.6, 3.29, 10.58], [9.52, 4.44, 12.16], [7.61, 5.49, 13.72], [7.59, 3.29, 15.18], [7.59, 3.29, 17.56], [7.61, 5.49, 19.01], [9.53, 4.44, 20.58], [7.6, 3.29, 22.15], [7.62, 5.5, 23.75], [9.51, 4.39, 25.29], [7.61, 3.29, 26.87], [7.61, 5.5, 28.41], [9.52, 4.4, 30.06], [11.43, 1.1, 2.67], [9.52, 2.2, 4.33], [9.52, 0.0, 5.87], [11.42, 1.1, 7.44], [9.52, 2.21, 9.01], [9.52, 0.02, 10.58], [11.43, 1.09, 12.08], [9.51, 2.24, 13.79], [9.53, 0.02, 15.18], [9.53, 0.02, 17.56], [9.52, 2.23, 18.95], [11.43, 1.09, 20.66], [9.53, 0.01, 22.15], [9.52, 2.21, 23.73], [11.42, 1.1, 25.29], [9.52, 0.0, 26.87], [9.52, 2.2, 28.41], [11.42, 1.1, 30.06], [13.33, 4.4, 2.67], [11.42, 5.49, 4.33], [11.42, 3.3, 5.86], [13.33, 4.39, 7.44], [11.42, 5.5, 8.98], [11.42, 3.3, 10.56], [13.32, 4.4, 12.08], [11.43, 5.49, 13.72], [11.46, 3.29, 15.18], [11.46, 3.29, 17.56], [11.43, 5.49, 19.01], [13.33, 4.4, 20.66], [11.43, 3.3, 22.17], [11.42, 5.5, 23.75], [13.33, 4.39, 25.29], [11.42, 3.3, 26.88], [11.42, 5.49, 28.41], [13.33, 4.4, 30.06], [15.24, 1.1, 2.67], [13.33, 2.2, 4.33], [13.33, -0.0, 5.86], [15.23, 1.1, 7.44], [13.33, 2.2, 8.98], [13.32, -0.01, 10.56], [15.24, 1.1, 12.08], [13.33, 2.19, 13.72], [13.32, 0.03, 15.18], [13.32, 0.02, 17.56], [13.33, 2.19, 19.02], [15.24, 1.1, 20.66], [13.33, -0.01, 22.17], [13.33, 2.2, 23.76], [15.23, 1.1, 25.29], [13.33, -0.0, 26.88], [13.33, 2.2, 28.41], [15.23, 1.1, 30.06], [17.14, 4.4, 2.67], [15.23, 5.5, 4.33], [15.23, 3.3, 5.86], [17.14, 4.4, 7.44], [15.24, 5.49, 9.01], [15.24, 3.29, 10.56], [17.17, 4.37, 12.16], [15.28, 5.48, 13.79], [15.22, 3.27, 15.18], [15.22, 3.27, 17.56], [15.28, 5.48, 18.95], [17.18, 4.37, 20.58], [15.24, 3.29, 22.17], [15.24, 5.49, 23.73], [17.14, 4.4, 25.29], [15.23, 3.3, 26.88], [15.23, 5.5, 28.41], [17.14, 4.4, 30.06], [1.9, 0.01, 16.37]], "top_of_the_easiest_route_A": [[1.9, 0.0, 1.2], [1.9, 0.0, 31.53], [5.71, 0.0, 1.2], [5.71, 0.0, 31.53], [7.62, 3.3, 1.2], [7.62, 3.3, 31.53], [9.52, 0.0, 1.2], [9.52, 0.0, 31.53], [11.43, 3.3, 1.2], [11.43, 3.3, 31.53], [13.33, 0.0, 1.2], [13.33, 0.0, 31.53], [15.23, 3.3, 1.2], [15.23, 3.3, 31.53], [1.9, 2.2, 2.07], [3.78, 1.12, 5.1], [1.84, 0.06, 8.15], [1.81, 2.28, 11.26], [3.74, 1.18, 14.25], [3.91, 1.02, 18.48], [1.98, 2.12, 21.51], [1.96, -0.05, 24.59], [3.84, 1.07, 27.63], [1.91, 2.2, 30.66], [5.71, 2.2, 2.07], [7.59, 1.13, 5.09], [5.68, 0.05, 8.16], [5.62, 2.26, 11.29], [7.54, 1.18, 14.29], [7.72, 1.01, 18.45], [5.8, 2.13, 21.48], [5.78, -0.05, 24.56], [7.65, 1.07, 27.64], [5.72, 2.2, 30.66], [7.61, 5.5, 2.07], [9.48, 4.42, 5.1], [7.55, 3.34, 8.17], [7.52, 5.56, 11.2], [9.34, 4.47, 14.11], [9.62, 4.28, 18.49], [7.7, 5.43, 21.47], [7.68, 3.25, 24.57], [9.55, 4.37, 27.64], [7.62, 5.5, 30.66], [9.52, 2.2, 2.07], [11.39, 1.11, 5.1], [9.45, 0.03, 8.17], [9.44, 2.24, 11.2], [11.32, 1.16, 14.29], [11.52, 0.96, 18.49], [9.61, 2.13, 21.51], [9.58, -0.05, 24.58], [11.46, 1.07, 27.64], [9.52, 2.2, 30.66], [11.42, 5.5, 2.08], [13.29, 4.43, 5.09], [11.37, 3.32, 8.14], [11.35, 5.57, 11.11], [13.19, 4.5, 14.3], [13.43, 4.31, 18.52], [11.5, 5.43, 21.53], [11.48, 3.25, 24.58], [13.36, 4.37, 27.64], [11.43, 5.5, 30.66], [13.33, 2.2, 2.08], [15.2, 1.13, 5.11], [13.27, 0.04, 8.18], [13.25, 2.27, 11.26], [15.11, 1.15, 14.28], [15.33, 1.01, 18.43], [13.41, 2.12, 21.51], [13.39, -0.06, 24.57], [15.27, 1.07, 27.63], [13.33, 2.2, 30.66], [15.23, 5.5, 2.07], [17.1, 4.42, 5.08], [15.16, 3.35, 8.16], [15.15, 5.54, 11.32], [17.01, 4.47, 14.3], [17.27, 4.28, 18.36], [15.34, 5.42, 21.47], [15.29, 3.25, 24.56], [17.17, 4.37, 27.64], [15.24, 5.5, 30.66], [3.8, 1.1, 2.65], [1.87, 2.22, 4.3], [1.86, 0.03, 5.81], [3.76, 1.14, 7.4], [1.84, 2.25, 8.95], [1.81, 0.08, 10.48], [3.7, 1.15, 12.02], [1.8, 2.25, 13.72], [2.1, -0.12, 17.61], [2.0, 2.09, 19.08], [3.9, 1.04, 20.72], [1.97, -0.07, 22.24], [1.96, 2.14, 23.81], [3.87, 1.05, 25.33], [1.94, -0.03, 26.92], [1.94, 2.17, 28.43], [3.82, 1.1, 30.09], [7.61, 1.1, 2.64], [5.68, 2.22, 4.3], [5.68, 0.03, 5.82], [7.57, 1.14, 7.39], [5.65, 2.24, 8.96], [5.66, 0.06, 10.51], [7.55, 1.17, 12.06], [5.64, 2.27, 13.74], [5.63, 0.09, 15.18], [5.8, -0.08, 17.58], [5.82, 2.11, 19.03], [7.7, 1.03, 20.69], [5.81, -0.07, 22.22], [5.78, 2.15, 23.8], [7.67, 1.06, 25.34], [5.75, -0.03, 26.91], [5.74, 2.17, 28.43], [7.62, 1.1, 30.09], [9.52, 4.4, 2.65], [7.58, 5.52, 4.3], [7.58, 3.32, 5.82], [9.46, 4.44, 7.4], [7.54, 5.55, 8.91], [7.52, 3.35, 10.51], [9.44, 4.47, 11.93], [7.46, 5.58, 13.64], [7.54, 3.4, 15.13], [7.7, 3.21, 17.56], [7.71, 5.4, 19.03], [9.6, 4.32, 20.73], [7.7, 3.23, 22.23], [7.68, 5.45, 23.79], [9.57, 4.35, 25.34], [7.65, 3.27, 26.92], [7.64, 5.47, 28.43], [9.53, 4.4, 30.09], [11.42, 1.1, 2.65], [9.49, 2.22, 4.3], [9.48, 0.02, 5.82], [11.36, 1.12, 7.4], [9.46, 2.23, 8.91], [9.43, 0.04, 10.52], [11.34, 1.18, 12.07], [9.43, 2.26, 13.64], [9.44, 0.08, 15.15], [9.62, -0.08, 17.54], [9.6, 2.06, 19.1], [11.51, 1.01, 20.72], [9.6, -0.07, 22.24], [9.59, 2.14, 23.81], [11.48, 1.05, 25.34], [9.56, -0.03, 26.92], [9.55, 2.17, 28.44], [11.43, 1.1, 30.09], [13.32, 4.4, 2.64], [11.39, 5.52, 4.3], [11.39, 3.32, 5.81], [13.27, 4.44, 7.39], [11.37, 5.54, 8.86], [11.35, 3.34, 10.48], [13.2, 4.46, 12.06], [11.31, 5.62, 13.44], [11.57, 3.1, 17.87], [11.53, 5.42, 19.16], [13.42, 4.33, 20.74], [11.51, 3.23, 22.24], [11.48, 5.45, 23.82], [13.39, 4.35, 25.33], [11.46, 3.27, 26.92], [11.46, 5.47, 28.43], [13.34, 4.4, 30.09], [15.23, 1.1, 2.65], [13.29, 2.22, 4.3], [13.29, 0.03, 5.83], [15.17, 1.14, 7.41], [13.27, 2.24, 8.94], [13.25, 0.07, 10.53], [15.15, 1.18, 12.06], [13.2, 2.28, 13.73], [13.23, 0.05, 15.15], [13.42, -0.1, 17.56], [13.47, 2.08, 19.1], [15.32, 1.03, 20.68], [13.41, -0.08, 22.23], [13.39, 2.14, 23.81], [15.29, 1.05, 25.33], [13.36, -0.03, 26.92], [13.36, 2.17, 28.43], [15.24, 1.1, 30.08], [17.13, 4.4, 2.64], [15.2, 5.52, 4.29], [15.19, 3.33, 5.82], [17.07, 4.44, 7.39], [15.17, 5.54, 8.97], [15.14, 3.36, 10.51], [17.08, 4.44, 12.07], [15.11, 5.57, 13.78], [15.1, 3.35, 15.15], [15.3, 3.22, 17.55], [15.36, 5.4, 19.01], [17.24, 4.32, 20.63], [15.32, 3.23, 22.22], [15.31, 5.44, 23.79], [17.19, 4.35, 25.34], [15.27, 3.27, 26.91], [15.26, 5.47, 28.44], [17.14, 4.4, 30.09], [3.33, -2.14, 15.89]]}, "run_times": ["search for forms and paths on the learned potential PET-MAD (209 atoms): 5,196 s on 16 vCPUs (AMD EPYC).", "r²SCAN relaxations of forms, paths and saddles in the DFT code, 6 runs (209 atoms): 14 to 96 s each on one H100.", "force constants on the learned potential PET-MAD, from which DFT's optimiser starts, 5 runs (209 atoms): 63 to 298 s each on 8 vCPUs (AMD EPYC, Intel Xeon).", "search for forms and paths on the learned potential PET-MAD, 8 runs (95 to 209 atoms): 3 to 971 s each on 8 vCPUs (AMD EPYC, Intel Xeon).", "r²SCAN single point, with a search for lower electronic states, in the DFT code, 5 runs (209 atoms): 59 to 75 s each on one H100.", "PBEsol stresses of the perfect crystal, for its lattice, in the DFT code (3 atoms): 6 s on 16 vCPUs (AMD EPYC).", "PBEsol single point, with a search for lower electronic states, in the DFT code, 3 runs (209 atoms): 25 to 35 s each on one H100.", "RPBE stresses of the perfect crystal, for its lattice, in the DFT code (3 atoms): 6 s on 16 vCPUs (AMD EPYC).", "RPBE single point, with a search for lower electronic states, in the DFT code, 3 runs (209 atoms): 27 to 32 s each on one H100.", "r²SCAN single point, with a search for lower electronic states, in the DFT code (210 atoms): 57 s on one H200.", "PBEsol single point, with a search for lower electronic states, in the DFT code (210 atoms): 40 s on one H200.", "RPBE single point, with a search for lower electronic states, in the DFT code (210 atoms): 25 s on one H200.", "r²SCAN relaxations of forms, paths and saddles in the DFT code, 3 runs (95 atoms): 166 to 440 s each on 8 vCPUs (AMD EPYC 9755, Intel Xeon).", "r²SCAN single point, with a search for lower electronic states, in the DFT code, 5 runs (95 to 96 atoms): 431 to 614 s each on 8 vCPUs (AMD EPYC, AMD EPYC 9755).", "PBEsol single point, with a search for lower electronic states, in the DFT code, 3 runs (95 to 96 atoms): 172 to 282 s each on 8 vCPUs (AMD EPYC, AMD EPYC 9755).", "RPBE single point, with a search for lower electronic states, in the DFT code, 3 runs (95 to 96 atoms): 176 to 235 s each on 8 vCPUs (AMD EPYC, AMD EPYC 9755)."]}